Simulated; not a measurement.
{"formula": "RbAgS4", "space_group": "P2_12_12_1", "property": "orbital make-up of the electronic states", "method": {"name": "r²SCAN+rVV10, with Löwdin's projections of the states", "program": "our DFT code", "known_error": "In our tests on 61 crystals, our DFT code and VASP agreed within 0.05 eV on a centre and 1 point on a share nine times in ten, but another choice of orbitals often changes a share by 10 to 60% of itself, and typically moves a centre by 0.1 eV, or by 0.3 for an early metal's d and 0.7 for a metal's p."}, "notes": ["Our DFT code projects the states on free atoms' orbitals, made orthogonal by Löwdin's method, and our own script averages over energy, so counts and shares are approximate.", "A shell's centre is the mean energy of the middle 80% of its filled states, over all its element's atoms, and its marks are the means around their 10% and 90% points. Its count includes its share of the bonds, so a formally empty shell has one too.", "Energies are from the valence-band top, and states are counted down to −12 eV, or −17 for Rb 4p and S 3p. A shell may have gaps between its marks, so its centre is a mean and needn't be a level. Weight in a distant band can pull a mark far out, and the centre too.", "The shares of the highest filled and the lowest empty state are means over any states that are degenerate with them. Those within 0.3 eV can differ, since a flatter band nearby can outweigh that state.", "The rest of the states lies in shells that aren't named, such as most elements' outer s, or in no orbital, as between the atoms. Most metals' empty p shells aren't projected on, so their neighbours' counts and shares take in part of that weight.", "These states are calculated without spin–orbit coupling, which would split Rb 4p.", "The remaining notes are on the crystal's structure and ground state.", "r²SCAN+rVV10 puts Cu's and Ag's filled d levels too high, so such a compound's gap is typically 0.6 to 1.1 eV too narrow, and can close."], "values": {"filled_shells": {"Rb 4p": {"electrons_per_atom": 6.0, "centre_eV": -10.79, "lower_mark_eV": -10.9, "upper_mark_eV": -10.5}, "Ag 4d": {"electrons_per_atom": 9.8, "centre_eV": -3.43, "lower_mark_eV": -4.7, "upper_mark_eV": -1.6}, "S 3p": {"electrons_per_atom": 4.4, "centre_eV": -3.48, "lower_mark_eV": -8.2, "upper_mark_eV": -0.6}}, "shares_within_0.3_eV_of_the_valence_band_top_percent": {"S 3p": 84, "Ag 4d": 11, "the rest": 6}, "shares_within_0.3_eV_of_the_conduction_band_bottom_percent": {"S 3p": 69, "Ag 4d": 2, "the rest": 29}, "shares_of_the_highest_filled_state_percent": {"S 3p": 83, "Ag 4d": 12, "the rest": 5}, "shares_of_the_lowest_empty_state_percent": {"S 3p": 65, "Ag 4d": 2, "the rest": 32}}, "structure": {"cell": {"a": 5.502, "b": 8.521, "c": 12.874}, "sites": [["Rb", "4a", 0.1562, 0.0669, 0.3419], ["Ag", "4a", 0.0328, 0.1375, 0.0629], ["S", "4a", 0.064, 0.5697, 0.9144], ["S", "4a", 0.1207, 0.3676, 0.8252], ["S", "4a", 0.114, 0.6948, 0.6174], ["S", "4a", 0.2054, 0.8712, 0.1067]], "relaxed_in": "r²SCAN+rVV10", "starting_structure": "a guess, made by putting other elements into another crystal's structure, and relaxing or resizing it with learned potentials"}, "ground_state": {"method": "r²SCAN+rVV10", "program": "our DFT code", "energy_above_hull_meV_per_atom": 13, "magnetic_order": "none"}, "notes_on_the_results": {"notes": ["The highest energy at which Rb 4p holds most of the states is −10.68 eV, and the next band begins 0.40 eV above that."]}, "run_times": {"this_property": ["Our DFT code, r²SCAN+rVV10 single point with density of states (24 atoms, 45 k-points, 350-point k-mesh for the density of states): 2.3 min on 16 vCPUs (Intel Xeon)."]}}